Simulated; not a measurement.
{"film": "amorphous Ga–Zn oxide (Ga:Zn = 2:1)", "defect": "one F in place of an O", "series": "F atoms in place of O in amorphous Ga–Zn oxide (Ga:Zn = 2:1), from site to site", "method": "Plane-wave PAW DFT in our DFT code, at the one k-point (¼, ¼, ¼) and at the film's own fixed lattice. r²SCAN found the structures, with the middle of a smooth cutoff at 330 eV in the searches and then at 540 eV. HSE06, DD-PBE0 and HISS are single points at those structures, at 510 eV. DD-PBE0 has 1/ε∞ = 0.313 of exact exchange, by the film's calculated ε∞, and HISS is a double range-separated hybrid. An even number of electrons was relaxed without spin, and then tested for a lower magnetic state in r²SCAN, but not in the hybrids. \"HSE06, relaxed\" is no single point, but has each structure converged again in HSE06. At each charge DFT relaxed starting structures about the site. Where a first round of those gave a form of the wanted sort, with an even number of electrons, a learned potential proposed more. The lowest form of that sort was taken, which needn't be the lowest in the cell. Where hops were searched, it then settled, step by step, into any lower minimum that it reaches with its charge kept, either over less than 0.2 eV or, if that minimum is no hop away, by a way no higher than its lowest hop. The film wasn't annealed about it. At +1 it's the ion F⁻ at the chosen O's site, or within 2.5 Å of it. At −1, r²SCAN searched for a form that traps two further electrons on metals, of which one lies within 4.2 Å of that site or of the ion. Where there is none, or the level (+1/−1) lies over the conduction edge, it's a shallow donor as far as this search shows, and any such trap is at most metastable. Its starts had the ion at or beside its site, so that form and level are for an ion that has had no time to diffuse away. Parting into a neutral vacancy and a distant ion is often lower, and is estimated apart, where both were calculated. That adds the vacancy's formation energy to that of the added ion that is its cell's lowest in r²SCAN, with no interaction or barrier. Charge 0 wasn't searched, since all three traps of one electron that we tested gave it to the band in a larger cell. A hop moves the defect by over 1.5 Å, or changes which anions are bonded to each other. It keeps its charge all the way, and in r²SCAN has a barrier back of at least 0.15 eV. Ways on which the charge leaves for a band weren't aimed at, and don't count. A move of under 2.5 Å counts only if the ion both loses a metal and gains one. Changing places with an O was hardly searched. A hop may only cross the void that it's in, and leaving that can take several times as much, so the lowest doesn't show how mobile it is. Its hops were aimed at places between the film's atoms. Most leave its own site vacant, though an O may move in. Those by way of a second vacancy, which may be far lower, weren't searched. A hop's barrier is r²SCAN's highest saddle over the start, with no zero-point energy or correction for images. Where it has several, those within 0.1 eV of that one were tested too, and some lower ones, as where its prefactor is large. Its rate adds the waiting time over any of them that lengthens the wait by a quarter or more in some method. An untested one may still be the slowest. A rate is along that one way, and counts no time in any minimum but the start. A hop's end may fall further. A single hop may be undone, so these aren't the activation energies of diffusion. Climbing-image nudged elastic bands (NEBs) ran towards the likeliest neighbouring minima. A saddle was sought at each hump, and any that converged was relaxed down both sides, until saddles, or NEBs with no hump, joined the two ends, or a few rounds had run. The lowest hops found are given, with each sort of end in turn. Rates are from harmonic transition-state theory with quantum modes and no thermal expansion, times Skodje and Truhlar's tunnelling factor for a parabolic barrier. A prefactor is one saddle's rate divided by exp(−barrier/kT), so it includes the zero-point energy, which the barrier leaves out. Every method's rate has r²SCAN's prefactor, in which any other mode within 15 cm⁻¹ of zero counts as 15. The modes are the whole cell's, at the lower cutoff. Structures and charges are r²SCAN's. A way that was still unjoined after a few rounds of NEBs was dropped, unless those put it under every joined hop, in which case more were run. In, Ga and Zn count as bonded to O, F or N within 2.65, 2.35 and 2.5 Å, and to Cl within 0.35 more. Two anions are bonded within 2.1 Å, or 2.3 with Cl. A metal's count of O leaves out an added O₂. Its bond to O is broken or made if it passes that length by 0.15 Å on both sides.", "film's_making": "The film is modelled by 8 cubic, periodic and stoichiometric cells of 168 atoms, with no surface and no hydrogen of their own. A learned potential cooled each from a melt, at 10 K/ps from 1,900 to 700 K, at no pressure. r²SCAN relaxed the cells to zero pressure, though a cube keeps a shear stress of about 1 GPa, and aged them: it put a vacancy (neutral, and +2) or a proton at each O, or a hydride beside each metal atom, relaxed, undid that and relaxed again, and kept any form that was over 0.04 eV lower with no O–O or metal–metal bond. A wider search can still find lower ones. A sputtered or ALD film isn't made so, and its structure may differ.", "known_errors": "At 14 sites of seven such defects in two compositions, r²SCAN's search was repeated with about twice the starts and paths. Two, of F and Cl in an O's place, found lower starts and hadn't ended. Of the others' 14 lowest barriers, eight stayed within 0.05 eV, and six fell, by 3 to 23%, so a lower hop is often missed. Converged again in cells four times as large, in r²SCAN at the lower cutoff, 13 barriers moved by 0.06 eV (root mean square; 4% of their mean), and one of them by about 20%. Another, which moves 26 atoms, didn't converge there. At the same structures, 94 r²SCAN barriers, none of them O₂'s, differed in VASP by 0.05 eV (root mean square; 4% of their mean), and the oxide ion's by 9%. Against the RPA at the same structures, 131 barriers of F, Cl, N₂ and the oxide ion differed by 8% in r²SCAN, 4% in HSE06, 5% in DD-PBE0 and 14% in HISS (root mean squares, over their mean of 1.3 eV). These defects' prefactors weren't tested, and nor was the harmonic approximation.", "lab_check": "We know of no measured barrier or rate that is surely this defect's, so these values are unchecked.", "cell": {"atoms": "Ga48 Zn24 O96", "side_Å": 12.77, "film's_density_g/cm³": 5.08}, "site": "cell 2, site 156 (Ga3), an O that was chosen at random, apart from its cell's others", "charges": [{"charge": "+1", "start": {"it_is": "a fluoride ion", "its_anions": [{"atom": "F", "its_metals_(and_how_many_O_each_has)": "Ga at 1.98 Å (4 O), Ga at 1.98 Å (4 O)", "Bader_charge_e": -0.79}]}, "search": "18 relaxations at neighbouring places, 12 NEBs and 13 saddles, some of which may be the same", "hops": [{"hop": "F moves to another place", "its_move_Å": 1.84, "its_metals": {"kept": "none", "lost": "Ga2", "gained": "Ga2"}, "from_its_site_at_the_start_and_the_end_Å": [0.6, 2.3], "an_O_ends_within_1_Å_of_where_it_was": false, "saddles_on_the_way": 1, "film's_change": {"furthest_move": "F by 1.84 Å", "move_over_0.5_Å": "1 F, 3 O and 1 Zn", "bonds_broken": "1 Ga–O and 2 Zn–O", "bonds_made": "3 Ga–O and 1 Zn–O"}, "saddle": {"its_unstable_mode_moves_most": "F", "its_anions": [{"atom": "F", "its_metals_(and_how_many_O_each_has)": "Ga at 1.97 Å (3 O), Ga at 2.13 Å (4 O), Ga at 2.34 Å (4 O)", "Bader_charge_e": -0.8}], "atoms_within_3.5_Å_of_the_moving_F_xyz": "F 0.00 0.00 0.00; Ga 1.12 1.13 1.16; Ga -1.90 0.56 0.79; Ga 1.51 -1.79 0.05; O -0.98 2.16 0.74; O 2.24 -0.38 1.03; Zn 0.31 1.96 -1.57; O 0.00 -2.43 0.93; O -2.58 -0.79 -0.37; O 1.82 2.09 -0.27; O -1.71 -0.48 2.31; O 1.81 -1.45 -1.84; O -1.57 1.65 -1.97; Zn -0.18 -1.71 2.77; Ga -2.06 -1.98 -1.71", "imaginary_wavenumber_cm⁻¹": 124}, "end": {"it_is": "a fluoride ion", "its_anions": [{"atom": "F", "its_metals_(and_how_many_O_each_has)": "Ga at 1.91 Å (3 O), Ga at 2.02 Å (4 O)", "Bader_charge_e": -0.8}]}, "end_over_the_start_eV": {"r²SCAN": 0.78, "HSE06": 0.84, "DD-PBE0": 0.87, "HISS": 0.98, "HSE06, relaxed": 0.83}, "barrier_eV": {"r²SCAN": 0.95, "HSE06": 1.0, "DD-PBE0": 1.03, "HISS": 1.13, "HSE06, relaxed": 1.0}, "barrier's_range_across_methods": {"eV": 0.18, "percent_of_their_mean": 18}, "zero-point_change_eV": -0.03, "rates": {"100 °C": {"prefactor_THz": 5.8, "log10_of_the_rate_per_second": {"r²SCAN": 0.0, "HSE06": -0.7, "DD-PBE0": -1.2, "HISS": -2.5, "HSE06, relaxed": -0.8}, "range_in_decades": 2.5}, "250 °C": {"prefactor_THz": 5.0, "log10_of_the_rate_per_second": {"r²SCAN": 3.6, "HSE06": 3.1, "DD-PBE0": 2.8, "HISS": 1.8, "HSE06, relaxed": 3.0}, "range_in_decades": 1.8}, "400 °C": {"prefactor_THz": 4.7, "log10_of_the_rate_per_second": {"r²SCAN": 5.6, "HSE06": 5.2, "DD-PBE0": 5.0, "HISS": 4.2, "HSE06, relaxed": 5.2}, "range_in_decades": 1.4}}}], "barriers_of_the_other_hops_that_were_found,_in_r²SCAN_at_the_lower_cutoff_eV": [1.25, 1.85, 1.92, 2.29]}], "note_on_the_runs": "A run of rough relaxations has up to four, with the time of all and the steps of the longest.", "run_times": ["rough r²SCAN relaxations of a search, in our DFT code, 5 runs (168 atoms): 371 to 1,135 s each on 4 vCPUs (AMD EPYC, Intel Xeon).", "rough r²SCAN bands, with their saddles and descents, in our DFT code, 12 runs (168 atoms): 225 to 2,520 s each on 4 vCPUs (AMD EPYC, AMD EPYC 9755, Intel Xeon).", "r²SCAN saddle search and single point, in our DFT code (168 atoms): 355 s on 8 vCPUs (AMD EPYC 9755).", "single points in HSE06, DD-PBE0, HISS, with the search for lower states, in our DFT code, 2 runs (168 atoms): 41 to 42 s each on one H100.", "HSE06 saddle search and single point, in our DFT code (168 atoms): 35 s on one H100.", "r²SCAN relaxation and single point, in our DFT code (168 atoms): 242 s on 8 vCPUs (AMD EPYC 9755).", "HSE06 relaxation and single point, in our DFT code (168 atoms): 21 s on one H100.", "the whole cell's rough r²SCAN force constants, by finite differences, in our DFT code, 2 runs (168 atoms): 209 to 213 s each on one H100."]}